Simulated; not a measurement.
{"series": "Adsorption of the hydrogen halides on TiN(111), with a full layer of F in the places of the next N", "what_changes": "the halogen", "about": "These values are gathered from the members' own records, and the series may have further members that aren't given here. A pair of members is compared in the methods that have both. The methods disagree on it if two put it in opposite orders, each by more than any stated margin, and it's otherwise too close to tell if one is within that margin. Signs are counted likewise. A percentage is null where the mean size is within the margin. Agreement between methods doesn't show that they're right.", "quantities": [{"quantity": "adsorption energy, in eV", "methods_and_checks": ["Plane-wave PAW DFT, with one adsorbate in a periodic slab's cell. A learned potential proposed the poses, r²SCAN+rVV10 relaxed the best, and the other functionals took its lowest structure, which they relaxed again on metals and left as it was elsewhere, so another form may be lower in them. Each value is for the lowest structure found in which the adsorbate stays whole, counted from the clean slab and the free adsorbate, and is negative for binding. A member that reacted in every start, or in effect in its lowest structure, is missing. Reactions weren't searched for and no barrier was calculated, so a member with no remark on a lower product may be only metastable too. Members can also differ in their cell, as each one's coverage shows, and unlike surfaces in their slab's thickness and in how fully they're ended."], "members": [{"member": "HF", "note": "1.1 per nm²; hydrogen-bonded; its class is unchecked against measurements", "r²SCAN+rVV10": -0.16, "rev-vdW-DF2": -0.13, "vdW-DF2": -0.15}, {"member": "HCl", "note": "1.1 per nm²; hydrogen-bonded; its class is unchecked against measurements", "r²SCAN+rVV10": -0.15, "rev-vdW-DF2": -0.12, "vdW-DF2": -0.15}, {"member": "HBr", "note": "1.1 per nm²; no bond to the surface; its class is unchecked against measurements", "r²SCAN+rVV10": -0.16, "rev-vdW-DF2": -0.13, "vdW-DF2": -0.16}], "agreement": {"margin": 0.05, "all methods": {"on_each_member's_sign": {"agree": 3, "disagree": 0}, "on_each_pair's_order": {"agree": 0, "disagree": 0, "too_close_to_tell": 3}}, "rev-vdW-DF2 against r²SCAN+rVV10": {"on_each_member's_sign": {"agree": 3, "disagree": 0}, "on_each_pair's_order": {"agree": 0, "disagree": 0, "too_close_to_tell": 3}, "mean_difference": 0.03, "mean_absolute_difference_as_percent_of_the_mean_size": 19.1, "mean_absolute_difference_in_changes_between_members_as_percent_of_their_mean_size": null}, "vdW-DF2 against r²SCAN+rVV10": {"on_each_member's_sign": {"agree": 3, "disagree": 0}, "on_each_pair's_order": {"agree": 0, "disagree": 0, "too_close_to_tell": 3}, "mean_difference": 0.00333, "mean_absolute_difference_as_percent_of_the_mean_size": 2.1, "mean_absolute_difference_in_changes_between_members_as_percent_of_their_mean_size": null}}}]}